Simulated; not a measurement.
{"title": "He dissolved in CoSi, between its sites and at its vacancies", "series": ["He in silicides, at vacancies", "He in silicides, between the sites", "Light impurities in CoSi, at Co vacancies", "Light impurities in CoSi, at Si vacancies", "Light impurities in CoSi, between the sites"], "method": "Plane-wave PAW DFT in VASP 6.6.1, in a neutral periodic cell of the ideal crystal, of fixed size, with no spin–orbit coupling. The supercells have no spin, though PBEsol tested the guest's main structures for a moment. The learned potentials PET-MAD-S 1.6 and PET-OMAD-S 1.0 proposed structures and shaped the optimiser's steps, and give none of the values. r²SCAN relaxed them with quicker settings: a coarse 2×2×2 k-mesh, a smearing of 0.2 eV, a cutoff of 400 eV, and softer PAW datasets, some with fewer semicore shells. Those also gave the guest's force constants, by central differences with the host held still. Its final energies are single points at 500 eV, with the recommended or harder datasets, on a 5×5×5 mesh in the coarse mesh's density (Harris's energy), extrapolated from a smearing of 0.1 eV to none. For those each structure was given any symmetry that it had within 0.1 Å, and stretched to those datasets' lattice, which was relaxed at 800 eV. r²SCAN+rVV10, PBEsol and RPBE gave single points at those structures on the coarse mesh, stretched to each one's own lattice (for r²SCAN+rVV10 only to first order, by the pressure), and take r²SCAN's correction for the mesh and its force constants. Each relaxed its own gases and elements.", "search": "Each potential relaxed the guest from starts all over the crystal and within 2.8 Å of each vacancy, and shook the lowest forms. Forms with a neighbour of another element in the vacancy, and the guest at that neighbour's site, were also sought. r²SCAN screened the unlike low ones by single points, and relaxed the likeliest. A lower form can be missed, and the guest meets no other defect or guest. Twenty random cases were searched again, harder and from another seed but with the same potentials. They gave no lower interstitial, and one trap that was 0.04 eV lower. ", "definitions": "A solution energy is that of putting one guest atom in the crystal, in the lowest form found, and is positive where that costs energy. It's static unless it has the zero-point energies, of the guest and the gas alone. At a vacancy the guest may take the empty site or lie beside it, and the removed atom joins its own pure element (hexagonal close-packed Co; diamond-cubic Si), so those energies are lower in a crystal that is poor in that element, and the sites are not for one equilibrium. A binding energy is that gained when an interstitial guest meets a vacancy that is already there. A solubility is the guests per host atom in equilibrium with 1 bar of each named gas, for an ideal gas and guests that don't meet. Above about −2 it only says how far the guest's activity must fall for the solution to be dilute, and any compound that the guest forms with the host would cap it. Values at a temperature count the guest's own harmonic vibrations and its equivalent places, but not the host's vibrations, expansion, melting or changes of phase, which can be worth a decade or two. A relaxation volume is the defect's swelling of the crystal at a fixed shape: the rise in the cell's pressure times its volume, over the bulk modulus for an even scaling of the perfect crystal. A free crystal's can differ much where the crystal is anisotropic or its atoms shift under pressure, and a small one even in sign. The strain energy is roughly what the even swelling would release, and hasn't been taken off.", "known_errors": "We found no sound measurement for this sort of guest and host, so these values are unchecked. In tests, a still finer mesh moved solution and binding energies by up to 0.07 eV (6%) in eight cases, harder datasets at 600 eV by up to 0.04 eV (1%) in six, and a self-consistent density moved five solution energies by up to 0.03 eV (1%). Seventeen metals' vacancies were within 3% of a second program's. The fine mesh's own correction can be 0.6 eV (20 to 60%), so the other methods, which borrow it, aren't wholly independent. The cell's size wasn't tested. Relaxation volumes come from the coarse mesh, and were up to 12% off for five interstitials, and probably about 20% for copper's vacancy, though one doubtful test gave 50%.", "host": {"name": "CoSi", "structure": "FeSi type", "space_group": "P2_13 (198)", "r²SCAN lattice constants, Å": [4.384, 4.384, 4.384], "r²SCAN bulk modulus, under a uniform stretch with no relaxation, GPa": 252, "supercell": "128 sites, about 12 Å or more from their images", "formation energy, eV per atom": {"r²SCAN": -0.51, "r²SCAN+rVV10": -0.53, "PBEsol": -0.74, "RPBE": -0.56}, "r²SCAN mean Bader charges, e": {"Co": -0.54, "Si": 0.54}}, "forms": {"as an interstitial": {"solution energy, eV": {"from He gas": {"static": {"r²SCAN": 6.06, "r²SCAN+rVV10": 6.07, "PBEsol": 5.69, "RPBE": 5.78}, "with zero-point energies": {"r²SCAN": 6.16, "r²SCAN+rVV10": 6.18, "PBEsol": 5.81, "RPBE": 5.9}}}, "agreement": "r²SCAN, r²SCAN+rVV10, PBEsol and RPBE put the static solution energy from He gas from 5.69 to 6.07 eV, a spread of 6% of r²SCAN's value.", "log₁₀ of the solubility in this form": {"under He": {"100 °C": {"r²SCAN": -88.6, "r²SCAN+rVV10": -88.8, "PBEsol": -83.7, "RPBE": -85.3}, "400 °C": {"r²SCAN": -51.8, "r²SCAN+rVV10": -51.9, "PBEsol": -49.1, "RPBE": -50.0}, "800 °C": {"r²SCAN": -34.8, "r²SCAN+rVV10": -34.8, "PBEsol": -33.0, "RPBE": -33.6}}}, "r²SCAN's lowest form": {"form": "The guest lies 1.37 Å from the nearest site, which is one of Si.", "guest's nearest atoms' distances, Å": {"Co": [1.64, 1.76], "Si": [1.9]}, "guest's Bader charge, e": -0.14, "guest's Bader volume, Å³": 3.3, "quanta of the guest's vibrations, meV": [62, 70, 82], "relaxation volume, Å³": 8.7, "strain energy of the fixed cell, eV": 0.04, "atoms around the guest (x y z from it, Å)": "Co -1.62 -0.07 -0.22; Co 0.82 -1.07 1.12; Si 1.19 -0.07 -1.47; Si -0.62 2.15 -0.31; Co -0.53 1.21 1.98; Si 1.68 1.26 1.14; Si -0.56 -2.40 -0.27; Si -1.41 -0.97 1.93; Co -0.49 1.17 -2.40; Co 1.67 2.11 -1.14; Si -1.37 -0.96 -2.47; Co 2.98 -0.10 -0.20; Co 1.66 -2.26 -1.14; Si -2.78 1.26 1.11; Si 0.81 -0.14 3.29"}, "other low forms": [{"static energy over that form, eV": {"r²SCAN": 0.02, "r²SCAN+rVV10": 0.01, "PBEsol": -0.01, "RPBE": -0.05}, "in r²SCAN": {"form": "The guest lies 1.66 Å from the nearest site, which is one of Si.", "guest's nearest atoms' distances, Å": {"Si": [1.88, 1.88, 1.88], "Co": [2.09, 2.09, 2.09, 2.4]}, "guest's Bader charge, e": -0.22, "guest's Bader volume, Å³": 3.4, "quanta of the guest's vibrations, meV": [67, 84, 84], "relaxation volume, Å³": 7.8, "strain energy of the fixed cell, eV": 0.04, "atoms around the guest (x y z from it, Å)": "Si -0.57 -0.99 1.49; Si 0.99 1.49 0.57; Si -1.49 0.57 -0.99; Co 0.85 0.50 -1.85; Co 1.85 -0.85 0.50; Co -0.50 -1.85 -0.85; Co -1.39 1.39 1.39; Co -2.61 -0.82 0.44; Co -0.44 2.61 -0.82; Co 0.82 0.44 2.61; Si 1.67 -1.67 -1.67; Si 0.88 -3.05 0.51; Si 3.05 0.51 -0.88; Si -0.51 -0.88 -3.05"}}, {"static energy over that form, eV": {"r²SCAN": 0.17, "r²SCAN+rVV10": 0.16, "PBEsol": 0.11, "RPBE": 0.07}, "in r²SCAN": {"form": "The guest lies 1.51 Å from the nearest site, which is one of Co.", "guest's nearest atoms' distances, Å": {"Co": [1.77], "Si": [1.87, 1.87, 1.87]}, "guest's Bader charge, e": -0.22, "guest's Bader volume, Å³": 3.4, "quanta of the guest's vibrations, meV": [46, 89, 89], "relaxation volume, Å³": 8.7, "strain energy of the fixed cell, eV": 0.04, "atoms around the guest (x y z from it, Å)": "Co 1.02 -1.02 1.02; Si 0.95 0.04 -1.61; Si -0.04 1.61 0.95; Si -1.61 -0.95 -0.04; Co 2.13 1.32 -0.04; Co -0.04 -2.13 -1.32; Co -1.32 0.04 2.13; Co -0.02 2.23 -1.32; Co -1.32 0.02 -2.23; Co -2.23 1.32 -0.02; Si 3.01 -0.82 0.00; Si 0.82 0.00 3.01; Si 0.00 -3.01 0.82"}}]}, "at the Co vacancy": {"lone vacancy's formation energy, eV": {"r²SCAN": 1.25, "r²SCAN+rVV10": 1.32, "PBEsol": 1.63, "RPBE": 1.38}, "solution energy, with the making of the vacancy, eV": {"from He gas": {"static": {"r²SCAN": 3.49, "r²SCAN+rVV10": 3.52, "PBEsol": 3.61, "RPBE": 3.59}, "with zero-point energies": {"r²SCAN": 3.62, "r²SCAN+rVV10": 3.65, "PBEsol": 3.74, "RPBE": 3.71}}}, "binding energy, eV": {"static": {"r²SCAN": 3.82, "r²SCAN+rVV10": 3.87, "PBEsol": 3.7, "RPBE": 3.57}, "with zero-point energies": {"r²SCAN": 3.8, "r²SCAN+rVV10": 3.85, "PBEsol": 3.69, "RPBE": 3.56}}, "agreement": "r²SCAN, r²SCAN+rVV10, PBEsol and RPBE put the static binding energy from 3.57 to 3.87 eV, a spread of 8% of r²SCAN's value.", "log₁₀ of the vacancies per host atom that would trap half of the guests": {"100 °C": {"r²SCAN": -51.1, "r²SCAN+rVV10": -51.8, "PBEsol": -49.5, "RPBE": -48.1}, "400 °C": {"r²SCAN": -28.1, "r²SCAN+rVV10": -28.5, "PBEsol": -27.3, "RPBE": -26.4}, "800 °C": {"r²SCAN": -17.4, "r²SCAN+rVV10": -17.7, "PBEsol": -16.9, "RPBE": -16.4}}, "in r²SCAN": {"form": "The guest is on a site of Co, 0.06 Å from its centre.", "guest's nearest atoms' distances, Å": {"Si": [2.29, 2.34, 2.34, 2.34, 2.43, 2.43, 2.43], "Co": [2.63, 2.63, 2.63, 2.71, 2.71, 2.71]}, "guest's Bader charge, e": -0.13, "guest's Bader volume, Å³": 4.3, "quanta of the guest's vibrations, meV": [81, 81, 88], "relaxation volume, Å³": 1.1, "strain energy of the fixed cell, eV": 0.0, "atoms around the guest (x y z from it, Å)": "Si 1.32 1.32 -1.32; Si -0.80 2.20 -0.01; Si 0.01 -0.80 -2.20; Si 2.20 0.01 0.80; Si -0.01 -0.85 2.27; Si -2.27 -0.01 0.85; Si -0.85 -2.27 0.01; Co -2.12 -0.89 -1.28; Co -0.89 1.28 2.12; Co 1.28 -2.12 0.89; Co -0.87 1.30 -2.21; Co 1.30 2.21 0.87; Co 2.21 -0.87 -1.30"}}, "at the Si vacancy": {"lone vacancy's formation energy, eV": {"r²SCAN+rVV10": 2.9, "PBEsol": 3.14, "RPBE": 2.51}, "solution energy, with the making of the vacancy, eV": {"from He gas": {"static": {"r²SCAN": 4.8, "r²SCAN+rVV10": 4.92, "PBEsol": 5.05, "RPBE": 4.58}, "with zero-point energies": {"r²SCAN": 4.9, "r²SCAN+rVV10": 5.02, "PBEsol": 5.15, "RPBE": 4.68}}}, "binding energy, eV": {"static": {"r²SCAN": 4.0, "r²SCAN+rVV10": 4.05, "PBEsol": 3.79, "RPBE": 3.71}, "with zero-point energies": {"r²SCAN": 4.01, "r²SCAN+rVV10": 4.06, "PBEsol": 3.8, "RPBE": 3.72}}, "log₁₀ of the vacancies per host atom that would trap half of the guests": {"100 °C": {"r²SCAN": -53.9, "r²SCAN+rVV10": -54.6, "PBEsol": -51.0, "RPBE": -50.3}, "400 °C": {"r²SCAN": -29.8, "r²SCAN+rVV10": -30.1, "PBEsol": -28.2, "RPBE": -27.8}, "800 °C": {"r²SCAN": -18.6, "r²SCAN+rVV10": -18.8, "PBEsol": -17.6, "RPBE": -17.3}}, "in r²SCAN": {"form": "The guest is on a site of Si, 0.02 Å from its centre.", "guest's nearest atoms' distances, Å": {"Co": [2.37, 2.41, 2.41, 2.41, 2.5, 2.5, 2.5], "Si": [2.62, 2.62, 2.62, 2.65, 2.65, 2.65]}, "guest's Bader charge, e": -0.11, "guest's Bader volume, Å³": 4.6, "quanta of the guest's vibrations, meV": [66, 66, 76], "relaxation volume, Å³": 1.8, "strain energy of the fixed cell, eV": 0.0, "atoms around the guest (x y z from it, Å)": "Co -1.37 1.37 -1.37; Co 0.89 -2.24 -0.07; Co -0.07 -0.89 2.24; Co 2.24 0.07 0.89; Co -2.34 0.08 0.89; Co 0.89 2.34 -0.08; Co -0.08 -0.89 -2.34; Si 0.79 1.33 2.12; Si -1.33 -2.12 0.79; Si 2.12 -0.79 -1.33; Si -1.34 2.15 0.77; Si -2.15 -0.77 -1.34; Si 0.77 1.34 -2.15"}}}, "run_times": ["a perfect crystal, relaxed in r²SCAN in VASP, 4 runs (2 to 8 atoms): 74 to 259 s each on 32 vCPUs (AMD EPYC, Intel Xeon).", "a perfect crystal, relaxed in PBEsol in VASP, 3 runs (2 to 8 atoms): 35 to 140 s each on 32 vCPUs (AMD EPYC, Intel Xeon).", "a perfect crystal, relaxed in RPBE in VASP, 3 runs (2 to 8 atoms): 33 to 172 s each on 32 vCPUs (AMD EPYC, Intel Xeon).", "a perfect crystal, relaxed in r²SCAN+rVV10 in VASP, 3 runs (2 to 8 atoms): 77 to 322 s each on 32 vCPUs (AMD EPYC, Intel Xeon).", "a reference gas, relaxed in r²SCAN in VASP, with its vibrations (1 atoms): 48 s on 16 vCPUs (AMD EPYC).", "a reference gas, relaxed in PBEsol in VASP, with its vibrations (1 atoms): 33 s on 16 vCPUs (AMD EPYC).", "a reference gas, relaxed in RPBE in VASP, with its vibrations (1 atoms): 43 s on 16 vCPUs (AMD EPYC).", "a reference gas, relaxed in r²SCAN+rVV10 in VASP, with its vibrations (1 atoms): 65 s on 16 vCPUs (AMD EPYC).", "single points in r²SCAN and r²SCAN+rVV10 in VASP, with Bader charges by critic2, and r²SCAN's levels on the fine mesh, 11 runs (127 to 129 atoms): 2,757 to 7,065 s each on 32 vCPUs (AMD EPYC, Intel Xeon).", "a PBEsol single point in VASP, on the coarse mesh, 11 runs (127 to 129 atoms): 656 to 1,468 s each on 16 vCPUs (AMD EPYC, Intel Xeon).", "a RPBE single point in VASP, on the coarse mesh, 11 runs (127 to 129 atoms): 827 to 1,449 s each on 16 vCPUs (AMD EPYC, Intel Xeon).", "a search for forms and paths with the learned potential PET-MAD-S 1.6, which only proposes structures (129 atoms): 1,221 s on 8 vCPUs (AMD EPYC).", "a search for forms and paths with the learned potential PET-OMAD-S 1.0, which only proposes structures (129 atoms): 920 s on 8 vCPUs (AMD EPYC).", "the choice of the next runs, with any further paths from the learned potential PET-MAD-S 1.6, 11 runs: 1 to 748 s each on 4 vCPUs (AMD EPYC, Intel Xeon).", "a r²SCAN single point in VASP, to screen a proposed structure, 43 runs (127 to 129 atoms): 782 to 5,238 s each on 16 vCPUs (AMD EPYC, Intel Xeon).", "a r²SCAN relaxation in VASP, with the guest's force constants, 8 runs (128 to 129 atoms): 2,424 to 11,778 s each on 32 vCPUs (AMD EPYC, Intel Xeon).", "a r²SCAN search for a saddle in VASP, with the guest's force constants and a descent to its ends, 6 runs (129 atoms): 1,834 to 8,333 s each on 32 vCPUs (AMD EPYC, Intel Xeon).", "PBEsol single points in VASP, with and without spin, 4 runs (128 to 129 atoms): 1,565 to 3,680 s each on 16 vCPUs (AMD EPYC, Intel Xeon).", "a search for single sites' forms with the learned potential PET-MAD-S 1.6, which only proposes structures, 2 runs (127 atoms): 418 to 723 s each on 4 vCPUs (AMD EPYC).", "a search for single sites' forms with the learned potential PET-OMat-S 1.0, which only proposes structures, 2 runs (127 atoms): 180 to 318 s each on 4 vCPUs (AMD EPYC).", "a r²SCAN relaxation in VASP, 2 runs (127 atoms): 1,200 to 1,360 s each on 32 vCPUs (AMD EPYC).", "a search for the guest's forms at a vacancy with the learned potential PET-MAD-S 1.6, which only proposes structures, 4 runs (128 atoms): 166 to 387 s each on 8 vCPUs (AMD EPYC, Intel Xeon).", "a search for the guest's forms at a vacancy with the learned potential PET-OMAD-S 1.0, which only proposes structures, 2 runs (128 atoms): 77 to 97 s each on 8 vCPUs (AMD EPYC)."]}